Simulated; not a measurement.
{"formula": "YPd4In6", "space_group": "I-42m", "property": "plasma frequency and Fermi velocity", "method": {"name": "r²SCAN", "program": "The DFT code and BoltzTraP2 26.3.1", "known_error": "In our tests on 28 metals, its plasma frequencies missed the measured ones by 13% in the median and were mostly too high, most of all in the magnets Fe and FeSn, at 1.7 and 2.6 times the measured."}, "notes": ["BoltzTraP2 interpolated the bands from 196 irreducible k-points. The sums over the Fermi surface are at 300 K, without spin–orbit coupling. The plasma frequency is Drude's, unscreened. All electrons are taken to have one mean free path λ, which isn't calculated. Correlations that make electrons heavier are left out."], "structure": {"cell": {"a": 6.967, "c": 9.902}, "sites": [["Y", "2a", 0, 0, 0], ["Pd", "8i", 0.1812, 0.1812, 0.4279], ["In", "4c", 0, 0.5, 0], ["In", "8i", 0.169, 0.169, 0.7072]], "relaxed_in": "r²SCAN", "starting_structure": "a guess, made by putting other elements into a known structure and scaling its cell"}, "values": {"plasma_frequency_eV": 3.3, "rms_fermi_velocity_1e5_m_per_s": 5.23, "resistivity_times_mean_free_path_1e-16_ohm_m2": 25.7, "lowest_plasma_frequency_eV": 3.02, "highest_plasma_frequency_eV": 3.44, "resistivity_times_mean_free_path_along_best_axis_1e-16_ohm_m2": 24.0, "resistivity_times_mean_free_path_along_worst_axis_1e-16_ohm_m2": 30.1}, "ground_state": {"method": "r²SCAN", "program": "dft", "energy_above_hull_meV_per_atom": 53, "magnetic_order": "none"}, "notes_on_the_results": {"notes": ["The plasma frequency is 3.44 eV in the ab plane and 3.02 along c, with a root mean square of 3.30. On their own k-mesh, these sums have 0.33 states per eV and atom at the Fermi level.", "The resistivity times λ is 24.0 × 10⁻¹⁶ Ω m² in the ab plane and 30.1 along c, with a harmonic mean of 25.7."]}, "run_times": {"this_property": ["r²SCAN single point with band energies (11 atoms, 200 k-points, bands at 40 k-points): 39 s on 4 vCPUs (Intel Xeon).", "r²SCAN single point with band energies, 4 runs (11 atoms, 200 k-points): from 16 s (bands at 102 k-points) to 43 s (bands at 320 k-points) on 16 vCPUs (AMD EPYC), summing to 1.9 min.", "BoltzTraP2, band interpolation and Boltzmann transport, 3 runs (11 atoms, 7 bands): from 5 s (40 irreducible k-points) to 7 s (102 irreducible k-points) on 4 vCPUs (AMD EPYC), summing to 17 s.", "Together these used 34 vCPU-minutes."]}}